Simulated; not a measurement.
{"series": "Ordered monolayers: R–SH → RS* + ½ H₂; bare TiN(100); 3.20 molecules per nm²", "what_changes": "the tail", "about": "These values are gathered from the members' own records, and the series may have further members that aren't given here. A pair of members is compared in the methods that have both. The methods disagree on it if two put it in opposite orders, each by more than any stated margin, and it's otherwise too close to tell if one is within that margin. Signs are counted likewise. A percentage is null where the mean size is within the margin. Agreement between methods doesn't show that they're right.", "quantities": [{"quantity": "the energy of the equation, per molecule, in eV", "methods_and_checks": ["Plane-wave PAW DFT in VASP 6.6.1, at 0 K with no vibrations. rev-vdW-DF2 relaxed the structures, and r²SCAN+rVV10, optB88-vdW and BEEF-vdW are single points on those. These calculations missed our marks against measured monolayers, as their changes of work function are off by 69 to 87%, mostly too negative, and their energies are unchecked. A second, harder search of 55 random layers found a packing over 0.1 eV lower for 3 of them, by up to 0.3 eV (16%). It moved their changes of work function, which depend strongly on the packing, by about 0.14 eV (12%) on average, and by up to 1.6 eV."], "members": [{"member": "R = ethyl", "rev-vdW-DF2": -1.25, "r²SCAN+rVV10": -1.4, "optB88-vdW": -1.38, "BEEF-vdW": -0.95}, {"member": "R = butyl", "rev-vdW-DF2": -1.47, "r²SCAN+rVV10": -1.62, "optB88-vdW": -1.66, "BEEF-vdW": -1.16}, {"member": "R = 1H,1H,2H,2H-perfluorohexyl", "rev-vdW-DF2": -1.59, "r²SCAN+rVV10": -1.86, "optB88-vdW": -1.96, "BEEF-vdW": -1.4}, {"member": "R = pentafluorophenyl", "rev-vdW-DF2": -1.64, "r²SCAN+rVV10": -1.93, "optB88-vdW": -1.92, "BEEF-vdW": -1.41}, {"member": "R = phenyl", "rev-vdW-DF2": -1.66, "r²SCAN+rVV10": -1.88, "optB88-vdW": -1.86, "BEEF-vdW": -1.21}, {"member": "R = benzyl", "rev-vdW-DF2": -1.56, "r²SCAN+rVV10": -1.74, "optB88-vdW": -1.79, "BEEF-vdW": -1.25}, {"member": "R = octyl", "rev-vdW-DF2": -1.8, "r²SCAN+rVV10": -1.96, "optB88-vdW": -2.14, "BEEF-vdW": -1.44}, {"member": "R = 1H,1H,2H,2H-perfluorodecyl", "rev-vdW-DF2": -1.9, "r²SCAN+rVV10": -2.22, "optB88-vdW": -2.47, "BEEF-vdW": -1.83}, {"member": "R = 11-aminoundecyl", "rev-vdW-DF2": -2.13, "r²SCAN+rVV10": -2.31, "optB88-vdW": -2.6, "BEEF-vdW": -1.64}, {"member": "R = 11-hydroxyundecyl", "rev-vdW-DF2": -2.1, "r²SCAN+rVV10": -2.29, "optB88-vdW": -2.56, "BEEF-vdW": -1.62}, {"member": "R = undec-10-enyl", "rev-vdW-DF2": -2.0, "r²SCAN+rVV10": -2.18, "optB88-vdW": -2.42, "BEEF-vdW": -1.6}, {"member": "R = undecyl", "rev-vdW-DF2": -2.0, "r²SCAN+rVV10": -2.15, "optB88-vdW": -2.43, "BEEF-vdW": -1.6}, {"member": "R = 12,12,12-trifluorododecyl", "rev-vdW-DF2": -2.1, "r²SCAN+rVV10": -2.31, "optB88-vdW": -2.6, "BEEF-vdW": -1.68}, {"member": "R = biphenyl-4-yl", "rev-vdW-DF2": -2.04, "r²SCAN+rVV10": -2.26, "optB88-vdW": -2.38, "BEEF-vdW": -1.52}, {"member": "R = dodecyl", "rev-vdW-DF2": -2.09, "r²SCAN+rVV10": -2.27, "optB88-vdW": -2.56, "BEEF-vdW": -1.61}, {"member": "R = octadecyl", "rev-vdW-DF2": -2.64, "r²SCAN+rVV10": -2.82, "optB88-vdW": -3.33, "BEEF-vdW": -2.02}], "agreement": {"margin": 0.1, "all methods": {"on_each_member's_sign": {"agree": 16, "disagree": 0}, "on_each_pair's_order": {"agree": 79, "disagree": 5, "too_close_to_tell": 36}}, "r²SCAN+rVV10 against rev-vdW-DF2": {"on_each_member's_sign": {"agree": 16, "disagree": 0}, "on_each_pair's_order": {"agree": 83, "disagree": 0, "too_close_to_tell": 37}, "mean_difference": -0.202, "mean_absolute_difference_as_percent_of_the_mean_size": 10.8, "mean_absolute_difference_in_changes_between_members_as_percent_of_their_mean_size": 14.6}, "optB88-vdW against rev-vdW-DF2": {"on_each_member's_sign": {"agree": 16, "disagree": 0}, "on_each_pair's_order": {"agree": 88, "disagree": 0, "too_close_to_tell": 32}, "mean_difference": -0.381, "mean_absolute_difference_as_percent_of_the_mean_size": 20.3, "mean_absolute_difference_in_changes_between_members_as_percent_of_their_mean_size": 46.1}, "BEEF-vdW against rev-vdW-DF2": {"on_each_member's_sign": {"agree": 16, "disagree": 0}, "on_each_pair's_order": {"agree": 80, "disagree": 5, "too_close_to_tell": 35}, "mean_difference": 0.377, "mean_absolute_difference_as_percent_of_the_mean_size": 20.1, "mean_absolute_difference_in_changes_between_members_as_percent_of_their_mean_size": 41.8}}}, {"quantity": "the change of work function, in eV", "methods_and_checks": ["Plane-wave PAW DFT in VASP 6.6.1, at 0 K with no vibrations. rev-vdW-DF2 relaxed the structures, and r²SCAN+rVV10, optB88-vdW and BEEF-vdW are single points on those. These calculations missed our marks against measured monolayers, as their changes of work function are off by 69 to 87%, mostly too negative, and their energies are unchecked. A second, harder search of 55 random layers found a packing over 0.1 eV lower for 3 of them, by up to 0.3 eV (16%). It moved their changes of work function, which depend strongly on the packing, by about 0.14 eV (12%) on average, and by up to 1.6 eV."], "members": [{"member": "R = ethyl", "rev-vdW-DF2": 0.75, "r²SCAN+rVV10": 0.93, "optB88-vdW": 0.79, "BEEF-vdW": 0.89}, {"member": "R = butyl", "rev-vdW-DF2": 0.77, "r²SCAN+rVV10": 0.96, "optB88-vdW": 0.81, "BEEF-vdW": 0.89}, {"member": "R = 1H,1H,2H,2H-perfluorohexyl", "rev-vdW-DF2": 1.98, "r²SCAN+rVV10": 2.18, "optB88-vdW": 2.03, "BEEF-vdW": 2.11}, {"member": "R = pentafluorophenyl", "rev-vdW-DF2": 2.2, "r²SCAN+rVV10": 2.38, "optB88-vdW": 2.25, "BEEF-vdW": 2.37}, {"member": "R = phenyl", "rev-vdW-DF2": 1.0, "r²SCAN+rVV10": 1.21, "optB88-vdW": 1.04, "BEEF-vdW": 1.14}, {"member": "R = benzyl", "rev-vdW-DF2": 0.95, "r²SCAN+rVV10": 1.14, "optB88-vdW": 0.99, "BEEF-vdW": 1.08}, {"member": "R = octyl", "rev-vdW-DF2": 0.8, "r²SCAN+rVV10": 1.0, "optB88-vdW": 0.85, "BEEF-vdW": 0.92}, {"member": "R = 1H,1H,2H,2H-perfluorodecyl", "rev-vdW-DF2": 1.54, "r²SCAN+rVV10": 1.73, "optB88-vdW": 1.58, "BEEF-vdW": 1.68}, {"member": "R = 11-aminoundecyl", "rev-vdW-DF2": -0.15, "r²SCAN+rVV10": 0.02, "optB88-vdW": -0.11, "BEEF-vdW": 0.01}, {"member": "R = 11-hydroxyundecyl", "rev-vdW-DF2": 1.0, "r²SCAN+rVV10": 1.18, "optB88-vdW": 1.04, "BEEF-vdW": 1.12}, {"member": "R = undec-10-enyl", "rev-vdW-DF2": 1.04, "r²SCAN+rVV10": 1.24, "optB88-vdW": 1.08, "BEEF-vdW": 1.16}, {"member": "R = undecyl", "rev-vdW-DF2": 0.72, "r²SCAN+rVV10": 0.91, "optB88-vdW": 0.76, "BEEF-vdW": 0.84}, {"member": "R = 12,12,12-trifluorododecyl", "rev-vdW-DF2": 2.03, "r²SCAN+rVV10": 2.23, "optB88-vdW": 2.08, "BEEF-vdW": 2.15}, {"member": "R = biphenyl-4-yl", "rev-vdW-DF2": 0.84, "r²SCAN+rVV10": 1.04, "optB88-vdW": 0.88, "BEEF-vdW": 0.97}, {"member": "R = dodecyl", "rev-vdW-DF2": 0.84, "r²SCAN+rVV10": 1.02, "optB88-vdW": 0.88, "BEEF-vdW": 0.95}, {"member": "R = octadecyl", "rev-vdW-DF2": 0.65, "r²SCAN+rVV10": 0.83, "optB88-vdW": 0.69, "BEEF-vdW": 0.78}], "agreement": {"margin": 0.3, "all methods": {"on_each_member's_sign": {"agree": 15, "disagree": 0, "too_close_to_tell": 1}, "on_each_pair's_order": {"agree": 66, "disagree": 0, "too_close_to_tell": 54}}, "r²SCAN+rVV10 against rev-vdW-DF2": {"on_each_member's_sign": {"agree": 15, "disagree": 0, "too_close_to_tell": 1}, "on_each_pair's_order": {"agree": 66, "disagree": 0, "too_close_to_tell": 54}, "mean_difference": 0.19, "mean_absolute_difference_as_percent_of_the_mean_size": 17.6, "mean_absolute_difference_in_changes_between_members_as_percent_of_their_mean_size": 1.9}, "optB88-vdW against rev-vdW-DF2": {"on_each_member's_sign": {"agree": 15, "disagree": 0, "too_close_to_tell": 1}, "on_each_pair's_order": {"agree": 66, "disagree": 0, "too_close_to_tell": 54}, "mean_difference": 0.0425, "mean_absolute_difference_as_percent_of_the_mean_size": 3.9, "mean_absolute_difference_in_changes_between_members_as_percent_of_their_mean_size": 0.6}, "BEEF-vdW against rev-vdW-DF2": {"on_each_member's_sign": {"agree": 15, "disagree": 0, "too_close_to_tell": 1}, "on_each_pair's_order": {"agree": 66, "disagree": 0, "too_close_to_tell": 54}, "mean_difference": 0.131, "mean_absolute_difference_as_percent_of_the_mean_size": 12.2, "mean_absolute_difference_in_changes_between_members_as_percent_of_their_mean_size": 2.6}}}]}